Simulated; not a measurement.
{"series": "Reactions of PtF6 in the gas: abstraction at Pt–F", "what_changes": "the other molecule", "about": "These values are gathered from the members' own records, and the series may have further members that aren't given here. A pair of members is compared in the methods that have both. The methods disagree on it if two put it in opposite orders, each by more than any stated margin, and it's otherwise too close to tell if one is within that margin. Signs are counted likewise. A percentage is null where the mean size is within the margin. Agreement between methods doesn't show that they're right.", "quantities": [{"quantity": "the reaction's enthalpy at 298 K, in kJ/mol", "methods_and_checks": ["Single points in def2-TZVPD in PySCF, on ωB97X-D3(BJ) structures (or in a few cases ωB97X-V's) that the learned potential OrbMol-v2 proposed, with harmonic thermal terms. Each is one reaction of free molecules in the gas, which was listed by rule, and the pair may react faster in another way. Against measurements on small molecules, ωB97M-V missed three of our five marks. Its reaction enthalpies are off by 7 kJ/mol on average (8%) in 27 cases with no transition metal, which passed, and by 20 (24%) in 14 with one, which missed. Its 16 rates of abstraction are off threefold on average, which passed. Its 12 other rates are off twentyfold, and their changes between like cases by 106%, which missed. The worst are its only two of transition metals: Ti(NMe2)4 with NH3 is ten million times too slow, for no known reason, and Fe(CO)4 with H2, which changes spin, 20,000 times too fast. Its 20 activation energies are off by 7 kJ/mol (42%), which missed. In that order CCSD(T), which lacks that Ti case, is off by 6%, 16%, elevenfold, eightfold and 21%. Four more cases have no calculated rate. Nearly all the rates are of silanes and germanes, and none is of Mo, W, Ru, Rh or Ir, nor of an exchange between centres, a silylation, an addition to an oxo or a transfer of O."], "members": [{"member": "PtF6 + CH3 → PtF5 + CH3F (PtF6 as a triplet)", "note": "Its own record has doubts.", "ωB97M-V": -294.5, "PW6B95-D3(BJ)": -274.5, "PBE0-D3(BJ)": -254.1, "r²SCAN-D4": -182.9}, {"member": "PtF6 + GeH3 → PtF5 + GeH3F (PtF6 as a triplet)", "note": "Its own record has doubts.", "ωB97M-V": -358.1, "PW6B95-D3(BJ)": -336.4, "PBE0-D3(BJ)": -315.4, "r²SCAN-D4": -259.0}, {"member": "PtF6 + H → PtF5 + HF (PtF6 as a triplet)", "note": "Its own record has doubts.", "ωB97M-V": -391.6, "PW6B95-D3(BJ)": -367.8, "PBE0-D3(BJ)": -350.0, "r²SCAN-D4": -293.0}, {"member": "PtF6 + SiCl3 → PtF5 + SiCl3F (PtF6 as a triplet)", "note": "Its own record has doubts.", "ωB97M-V": -477.9, "PW6B95-D3(BJ)": -440.4, "PBE0-D3(BJ)": -418.7, "r²SCAN-D4": -366.3}, {"member": "PtF6 + SiH3 → PtF5 + SiH3F (PtF6 as a triplet)", "note": "Its own record has doubts.", "ωB97M-V": -460.2, "PW6B95-D3(BJ)": -430.5, "PBE0-D3(BJ)": -404.6, "r²SCAN-D4": -349.2}], "agreement": {"margin": 4.0, "all methods": {"on_each_member's_sign": {"agree": 5, "disagree": 0}, "on_each_pair's_order": {"agree": 10, "disagree": 0}}, "PW6B95-D3(BJ) against ωB97M-V": {"on_each_member's_sign": {"agree": 5, "disagree": 0}, "on_each_pair's_order": {"agree": 10, "disagree": 0}, "mean_difference": 26.5, "mean_absolute_difference_as_percent_of_the_mean_size": 6.7, "mean_absolute_difference_in_changes_between_members_as_percent_of_their_mean_size": 9.2}, "PBE0-D3(BJ) against ωB97M-V": {"on_each_member's_sign": {"agree": 5, "disagree": 0}, "on_each_pair's_order": {"agree": 10, "disagree": 0}, "mean_difference": 47.9, "mean_absolute_difference_as_percent_of_the_mean_size": 12.1, "mean_absolute_difference_in_changes_between_members_as_percent_of_their_mean_size": 11.0}, "r²SCAN-D4 against ωB97M-V": {"on_each_member's_sign": {"agree": 5, "disagree": 0}, "on_each_pair's_order": {"agree": 10, "disagree": 0}, "mean_difference": 106.0, "mean_absolute_difference_as_percent_of_the_mean_size": 26.8, "mean_absolute_difference_in_changes_between_members_as_percent_of_their_mean_size": 8.2}}}]}